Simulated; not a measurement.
{"formula": "Ba5P3H", "space_group": "P6_3/mcm", "property": "band gap", "method": {"name": "HSE06, without phonons or spin–orbit coupling, but for the values that name the coupling", "program": "dft", "known_error": "In our tests on 150 semiconductors to which it gave 1 to 4 eV, HSE06 missed the measured gap by 0.3 eV on average, and was up to about 1 eV too narrow in ionic ones."}, "structure": {"cell": {"a": 9.232, "c": 7.419}, "sites": [["Ba", "4d", "1/3", "2/3", 0], ["Ba", "6g", 0.2522, 0, 0.25], ["P", "6g", 0.6062, 0, 0.25], ["H", "2b", 0, 0, 0]], "relaxed_in": "r²SCAN+rVV10", "starting_structure": "a guess, made by putting other elements into another crystal's structure, and relaxing or resizing it with learned potentials"}, "values": {"band_gap_eV": 1.26, "gap_type": "direct", "valence_top_at": "Γ", "conduction_bottom_at": "Γ", "least_direct_gap_eV": 1.26, "band_gap_with_spin_orbit_eV": 1.27}, "ground_state": {"method": "r²SCAN+rVV10", "program": "dft", "energy_above_hull_meV_per_atom": 0, "band_gap_eV": 0.98, "magnetic_order": "none"}, "notes_on_the_results": {"notes": ["The gap with spin–orbit coupling is HSE06's, plus the 0.01 eV that the coupling adds to the gap in r²SCAN on this structure."]}, "run_times": {"this_property": ["HSE06 single point with band energies (18 atoms, 36 k-points, bands at 1 k-point): 16 s on 32 vCPUs (AMD EPYC).", "r²SCAN single point, 2 runs (18 atoms): 16 s (3×3×3 k-mesh) and 16 s (80 k-points) on 4 vCPUs (Intel Xeon).", "r²SCAN single point with band energies (18 atoms, 80 k-points, bands at 35 k-points): 7 s on 16 vCPUs (AMD EPYC).", "r²SCAN single point with band energies (18 atoms, 80 k-points, bands at 3 k-points): 23 s on 4 vCPUs (Intel Xeon).", "r²SCAN+SOC single point with band energies (18 atoms, 36 k-points, with a search for the band edges over many further k-points): 14 s on 16 vCPUs (AMD EPYC).", "Together these used 18 vCPU-minutes.", "Of these, the runs added for a study of the band edges with spin–orbit coupling (methods run: r²SCAN, r²SCAN+SOC) used 9.3 vCPU-minutes.", "A calculation may also rest on runs that weren't added for it."]}}